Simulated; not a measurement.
{"formula": "Cs2TiPo3O12", "space_group": "R-3m", "property": "Bader charges", "method": {"name": "r²SCAN, with Bader's analysis of the density", "program": "our DFT code", "known_error": "In our tests on over 100 crystals, our DFT code's and VASP's mean charges of an element differed by 0.01 e in the median, and by about 0.3 e at most, in perchlorates, where our DFT code's match a calculation with all the electrons."}, "notes": ["A Bader charge is not an oxidation state: in a salt it's usually smaller, and in an alloy it also counts how the atoms share the space.", "Our own script averages the atoms' charges, and gives any maximum of the density on a bond between two like atoms of a non-metal or metalloid to those atoms.", "The values leave out spin–orbit coupling.", "The remaining notes are on the crystal's structure and ground state.", "Nearly all the compounds of Po from which the hull is built are copies of like elements' compounds, so a missing competing phase is likelier than usual."], "caution": "The crystal's structure or ground state is in some doubt; see the notes after the results.", "values": {"mean_charges_e": {"Cs": 0.92, "Ti": 2.38, "Po": 3.04, "O": -1.11}, "mean_basin_volumes_Å3": {"Cs": 36.3, "Ti": 6.8, "Po": 11.9, "O": 15.1}}, "structure": {"cell": {"a": 7.567, "c": 17.956}, "sites": [["Cs", "6c", 0, 0, 0.3683], ["Ti", "3a", 0, 0, 0], ["Po", "9d", 0.5, 0, 0.5], ["O", "18h", 0.1237, 0.8763, 0.9399], ["O", "18h", 0.1321, 0.8679, 0.1971]], "relaxed_in": "r²SCAN", "starting_structure": "a guess, made by putting other elements into another crystal's structure, with its cell estimated from like compounds, by learned potentials and a fit to DFT's volumes"}, "ground_state": {"method": "r²SCAN", "program": "our DFT code", "energy_above_hull_meV_per_atom": 62, "magnetic_order": "none"}, "notes_on_the_results": {"notes": ["The remaining notes are on the crystal's structure and ground state.", "Spin–orbit coupling narrows the gap in r²SCAN little, if at all. In our tests on such compounds of Pb, Bi or Po, that gap was typically 20 to 30% narrower than HSE06's, which may itself be too wide."]}, "run_times": {"this_property": ["Our DFT code, r²SCAN single point with Bader charges (18 atoms, 5×5×5 k-mesh): 32 s on 4 vCPUs (Intel Xeon)."]}}